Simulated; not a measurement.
{"series": "Pairs of Al on a site of Si with a defect between the sites in 4H-SiC, at the charge -2", "what_changes": "the partner", "about": "These values are gathered from the members' own records, and the series may have further members that aren't given here. A pair of members is compared in the methods that have both. The methods disagree on it if two put it in opposite orders, each by more than any stated margin, and it's otherwise too close to tell if one is within that margin. Signs are counted likewise. A percentage is null where the mean size is within the margin. Agreement between methods doesn't show that they're right.", "quantities": [{"quantity": "the relaxation volume with the Fermi level tied to the valence band's edge, in Å³", "methods_and_checks": ["Plane-wave PAW DFT, from supercells' stresses, with each method on its own lattice. Against measurements, and as a share of their mean size, HSE06 missed the volumes of 12 dopants in Si, Ge, GaAs and diamond by 20% on average, the pressure shifts of 16 levels in Si, Ge, GaAs and InP by 19%, and the traceless dipoles of 6 defects in Si and diamond by 26%, with every clear sign right. Most of those levels' shifts are largely the band's own. No other host was checked, and so no oxide or nitride."], "members": [{"member": "an interstitial F", "note": "In the search this pair lay above its separated parts at every Fermi level, so it isn't bound, and would last only while they can't move.", "HSE06": 12.6, "DD-r²SCAN": 12.6, "r²SCAN": 12.7}, {"member": "an interstitial H", "note": "In the search this pair lay above its separated parts at every Fermi level, so it isn't bound, and would last only while they can't move.", "HSE06": 6.7, "DD-r²SCAN": 6.7, "r²SCAN": 6.6}], "agreement": {"margin": 0.7, "all methods": {"on_each_member's_sign": {"agree": 2, "disagree": 0}, "on_each_pair's_order": {"agree": 1, "disagree": 0}}, "DD-r²SCAN against HSE06": {"on_each_member's_sign": {"agree": 2, "disagree": 0}, "on_each_pair's_order": {"agree": 1, "disagree": 0}, "mean_difference": 0.0, "mean_absolute_difference_as_percent_of_the_mean_size": 0.0, "mean_absolute_difference_in_changes_between_members_as_percent_of_their_mean_size": 0.0}, "r²SCAN against HSE06": {"on_each_member's_sign": {"agree": 2, "disagree": 0}, "on_each_pair's_order": {"agree": 1, "disagree": 0}, "mean_difference": 0.0, "mean_absolute_difference_as_percent_of_the_mean_size": 1.0, "mean_absolute_difference_in_changes_between_members_as_percent_of_their_mean_size": 3.4}}}]}